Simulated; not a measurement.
{"material": "I-43d Bi₄Si₃O₁₂(100) on P4₁2₁2 SiO₂(001)", "family": "junctions of semiconductors and insulators", "design": {"substrate": "SiO2 P4_12_12", "film": "Bi4Si3O12", "fit": 1}, "method": "One abrupt interface between two stoichiometric slabs in vacuum, at 0 K, with the film strained to the substrate. Indices are on the axes of each space group's standard setting. Each crystal was relaxed beforehand in r²SCAN+rVV10 in VASP. The learned potential PET-MAD ranked its faces and endings, and with D3 chose the arrangement, and but for magnetic metals and some other magnets set the film's thinning and inner displacements and each slab's far face, which DFT holds as they are. r²SCAN+rVV10 in our DFT code (PAW, 480 eV, dipole correction) relaxed up to 6 Å on each side of the interface, and the same atoms of each slab alone, for up to three pairs of endings. The values are those of the pair with the highest work of separation less the cost of its two cuts, which is the potential's less what the bare slabs gain in DFT. That pair's bare substrate is then looked up in a table, made once beforehand, of the slabs that this library's calculations relaxed for the same cut of that face. The lowest in the same cell and on the same k-mesh is taken, unless one on another mesh, or in a smaller cell that tiles this one, is clearly lower. Any with more paired anions is passed over. The table's slab is run as it stands, in this cell and on this k-mesh, and here it's 0.42 J/m² lower than the search's own. So the work of separation, the substrate's bare levels and the dipole are that slab's. The bare film is the search's own, and may not be its lowest. The field that carries the joined cell's band edges to the interface is still fitted with the search's own slab. Band edges are those of the unstrained bulk crystals in HSE06, plus any spin–orbit shift, lined up by the atoms' potentials in each slab's middle, and followed to the interface along any field there. The spin–orbit shifts of Bi₄Si₃O₁₂ are HSE06's own, on that build. They're how far the whole zone's edges move, against the mean potential, when the coupling is turned on.", "check_against_measurements": {"summary": "The valence offsets were compared with published measurements on 103 pairs, whatever face was measured, and the conduction offsets on 40, many of them derived from measured gaps. They were 0.91 and 0.93 eV off (root mean square). Half of the valence offsets were within 0.38 eV, but 19 missed by over 1 eV, and the worst by 3.9 eV. Sorted afterwards, those with a face that is said to be made neutral by a partly filled plane, or with a warning of a field, did no better than predicting no change, and those with a gap of over 6 eV were about 1.2 eV off. The work and the dipole are unchecked. About a fifth of the library was added after this comparison: most of its magnets, ordered alloys and semimetals, every crystal of over 24 atoms, and those with Pr, Nd or a noble gas.", "properties": {"valence offset": {"bar": "missed, with a mean error in a change of 0.92 eV, against a bar of 0.35 and 1.76 for predicting no change", "least_change_taken_as_resolved": "0.95 eV"}, "conduction offset": {"bar": "missed, with a mean error in a change of 0.70 eV, against a bar of 0.35 and 1.42 for predicting no change", "least_change_taken_as_resolved": "0.95 eV"}}}, "warnings": ["Only those faces of Bi₄Si₃O₁₂ that have small cells were tried, so it may have one of lower energy.", "Nothing tests how far the two crystals would react in time, or whether this interface could be grown. Other faces, endings or oxygen contents can give very different values."], "caution": "Some of these results are doubtful; see the notes after them.", "substrate": {"formula": "SiO2", "space_group": "P4_12_12", "lattice_lengths_A": [4.954, 4.954, 6.855], "face": "(001)", "cells_in_the_ending": 1, "outer_planes_before_relaxing": "O, Si at 0.4 Å, O at 0.9 Å, O at 1.7 Å", "on_the_relaxed_bare_face": "each element's outermost atom lies at a depth of 0.0 Å for O and 1.5 Å for Si", "hse06_gap_eV": 7.56, "r2scan_rvv10_gap_without_spin_orbit_coupling_eV": 6.27, "spin_orbit_coupling_included": false, "bare_ionisation_energy_eV": 10.9, "bare_electron_affinity_eV": 3.34}, "film": {"formula": "Bi4Si3O12", "space_group": "I-43d", "lattice_lengths_A": [10.239, 10.239, 10.239], "face": "(100)", "cells_in_the_ending": 1, "outer_planes_before_relaxing": "O, O at 0.6 Å, Si at 1.2 Å, O₃ at 1.7 Å (the cut goes through a plane of Si₂, and leaves it partly filled, with Si)", "on_the_relaxed_bare_face": "each element's outermost atom lies at a depth of 0.0 Å for O, 1.0 Å for Si and 1.3 Å for Bi", "note": "The lattice lengths are the unstrained crystal's, and the bare levels the strained film's.", "hse06_gap_eV": 4.69, "r2scan_rvv10_gap_without_spin_orbit_coupling_eV": 4.54, "spin_orbit_coupling_included": true, "bare_ionisation_energy_eV": 7.05, "bare_electron_affinity_eV": 2.36}, "fit": "1 cell of Bi₄Si₃O₁₂(100) on 4 of SiO₂(001), with [001] along [100], in 98.2 Å² and 284 atoms; the film is strained by −3.2% and −3.2% in the plane and +1.9% along its normal", "values": {"valence_offset_eV": 1.95, "conduction_offset_eV": -0.91, "work_of_separation_J_per_m2": 1.84, "shortest_distance_across_A": 1.61, "interface_dipole_eV": -1.89, "alignment": "straddling (type I), with the lower conduction edge in Bi₄Si₃O₁₂ and the higher valence edge in Bi₄Si₃O₁₂"}, "standard_errors": {}, "definitions": {"valence_offset_eV": "The film's valence edge less the substrate's.", "conduction_offset_eV": "The film's conduction edge less the substrate's.", "work_of_separation_J_per_m2": "The energy to part the interface into two relaxed slabs, with the film still strained.", "shortest_distance_across_A": "The shortest distance between an atom of the substrate and one of the film.", "interface_dipole_eV": "How far joining raises the film's levels against the substrate's, from where a common vacuum level puts them."}, "search": ["the learned potential PET-MAD, with D3's dispersion, relaxed 128 placings of 2 pairs of endings, and has a work of separation of 2.22 J/m² for this one, against its own bare slabs", "SiO₂ ends, before relaxing and in one cell of its face, in O, Si at 0.4 Å, O at 0.9 Å, O at 1.7 Å", "Bi₄Si₃O₁₂ ends, before relaxing and in one cell of its face, in O, O at 0.6 Å, Si at 1.2 Å, O₃ at 1.7 Å (the cut goes through a plane of Si₂, and leaves it partly filled, with Si)"], "other_endings": ["with SiO₂ ending in O, Si at 1.3 Å, O at 1.7 Å, O at 2.5 Å, the search's own cells rank 0.20 J/m² behind in the same DFT, and that pair was taken no further"], "bonding": "shortest distance across 1.61 Å (O–Si, the film's atom first); contacts within 1.17 times their covalent radii and 0.7 Å of both atoms' shortest: O–Si 2.0 per nm² at 1.61 Å, Bi–O 2.0 per nm² at 2.20–2.25 Å", "structure": {"cell_A": [[9.907, 0.0, 0.0], [0.0, 9.907, 0.0], [0.0, 0.0, 53.76]], "symbols": "O Si O O Si O O Si O O Si O O Si O O Si O O Si O O Si O O Si O O Si O O Si O O Si O O Si O O Si O O Si O O Si O O Si O O Si O O Si O O Si O O Si O O Si O O Si O O Si O O Si O O Si O O Si O O Si O O Si O O Si O O Si O O Si O O Si O O Si O O Si O O Si O O Si O O Si O O Si O O Si O O Si O O Si O O Si O O Si O O O Si O O O Bi Bi O Si O O Bi Bi O O O O Si Si O O O O Bi Bi O O Si O O Bi Bi O O O O Si Si O O O O Bi Bi O O Si O O Bi Bi O O O O Si Si O O O O Bi Bi O O Si O O Bi Bi O O O O Si Si O O O O Bi Bi O O Si O O Bi Bi O O O O Si Si O O O O Bi Bi O O Si O O Bi Bi O O O O Si Si O O O O Bi Bi O O Si O O Bi Bi O O O O Si Si O O O O Bi Bi O O Si O Bi Bi O O O Si O O", "substrate_atoms": 132, "positions_from_the_learned_potential_A": [[4.17, 1.31, 6.63], [0.48, 0.94, 7.37], [1.1, 4.43, 7.54], [1.34, 1.92, 8.31], [1.53, 3.46, 8.76], [3.06, 3.67, 9.19], [0.59, 3.77, 10.04], [4.0, 3.99, 10.47], [3.79, 0.58, 10.91], [3.65, 3.05, 11.73], [3.44, 1.51, 12.18], [1.91, 1.3, 12.63], [4.38, 1.17, 13.44], [0.96, 0.96, 13.89], [1.17, 4.38, 14.34], [1.3, 1.91, 15.16], [1.51, 3.44, 15.61], [3.05, 3.65, 16.06], [0.57, 3.78, 16.87], [3.99, 3.99, 17.32], [3.78, 0.57, 17.77], [3.65, 3.05, 18.58], [3.44, 1.51, 19.03], [1.86, 1.41, 19.31], [4.32, 1.17, 20.31], [1.04, 1.02, 20.63], [0.92, 4.48, 21.47], [1.5, 1.97, 21.86], [1.37, 3.41, 22.58], [2.74, 3.96, 23.22], [0.34, 3.17, 23.82], [3.9, 4.68, 24.08], [3.75, 8.39, 25.51], [4.17, 6.26, 6.63], [0.48, 5.9, 7.37], [1.1, 9.39, 7.54], [1.34, 6.87, 8.31], [1.53, 8.41, 8.76], [3.06, 8.62, 9.19], [0.59, 8.73, 10.04], [4.0, 8.94, 10.47], [3.79, 5.53, 10.91], [3.65, 8.0, 11.73], [3.44, 6.47, 12.18], [1.91, 6.26, 12.63], [4.38, 6.13, 13.44], [0.96, 5.92, 13.89], [1.17, 9.34, 14.34], [1.3, 6.86, 15.16], [1.51, 8.39, 15.61], [3.05, 8.6, 16.06], [0.57, 8.73, 16.87], [3.99, 8.94, 17.32], [3.78, 5.52, 17.77], [3.65, 8.0, 18.58], [3.44, 6.47, 19.03], [1.95, 6.18, 19.61], [4.43, 6.13, 20.29], [0.91, 5.97, 20.84], [1.48, 9.4, 20.95], [1.19, 7.02, 22.04], [1.62, 8.55, 22.32], [3.11, 8.56, 22.91], [0.65, 9.33, 23.36], [4.08, 7.88, 24.02], [4.09, 6.26, 23.8], [9.12, 1.31, 6.63], [5.43, 0.94, 7.37], [6.06, 4.43, 7.54], [6.3, 1.92, 8.31], [6.48, 3.46, 8.76], [8.02, 3.67, 9.19], [5.54, 3.77, 10.04], [8.95, 3.99, 10.47], [8.74, 0.58, 10.91], [8.6, 3.05, 11.73], [8.39, 1.51, 12.18], [6.86, 1.3, 12.63], [9.34, 1.17, 13.44], [5.92, 0.96, 13.89], [6.13, 4.38, 14.34], [6.26, 1.91, 15.16], [6.47, 3.44, 15.61], [8.0, 3.65, 16.06], [5.52, 3.78, 16.87], [8.94, 3.99, 17.32], [8.73, 0.57, 17.77], [8.6, 3.05, 18.58], [8.39, 1.51, 19.03], [6.88, 1.32, 19.58], [9.38, 1.17, 20.3], [5.85, 0.95, 20.77], [6.2, 4.37, 21.28], [6.03, 1.88, 22.08], [6.3, 3.4, 22.57], [7.76, 3.35, 23.25], [5.27, 3.89, 23.71], [8.76, 2.63, 24.31], [8.67, 1.0, 24.26], [9.12, 6.26, 6.63], [5.43, 5.9, 7.37], [6.06, 9.39, 7.54], [6.3, 6.87, 8.31], [6.48, 8.41, 8.76], [8.02, 8.62, 9.19], [5.54, 8.73, 10.04], [8.95, 8.94, 10.47], [8.74, 5.53, 10.91], [8.6, 8.0, 11.73], [8.39, 6.47, 12.18], [6.86, 6.26, 12.63], [9.34, 6.13, 13.44], [5.92, 5.92, 13.89], [6.13, 9.34, 14.34], [6.26, 6.86, 15.16], [6.47, 8.39, 15.61], [8.0, 8.6, 16.06], [5.52, 8.73, 16.87], [8.94, 8.94, 17.32], [8.73, 5.52, 17.77], [8.6, 8.0, 18.58], [8.39, 6.47, 19.03], [6.86, 6.16, 19.41], [9.32, 6.18, 20.31], [5.97, 5.88, 20.72], [5.97, 9.31, 21.17], [6.48, 6.86, 21.9], [6.51, 8.39, 22.38], [8.0, 8.91, 22.7], [5.58, 8.47, 23.7], [9.03, 9.38, 23.85], [8.55, 3.19, 25.8], [6.15, 0.92, 47.0], [8.58, 2.26, 47.13], [7.2, 1.94, 46.35], [3.4, 1.42, 45.76], [4.19, 8.57, 45.92], [7.91, 1.04, 45.08], [6.53, 9.04, 45.69], [0.04, 1.16, 45.84], [6.47, 3.16, 45.51], [3.73, 9.91, 45.09], [0.39, 2.98, 45.01], [7.12, 6.83, 45.18], [3.24, 6.73, 44.43], [4.51, 3.04, 44.63], [2.37, 4.68, 44.53], [4.95, 5.3, 44.68], [5.16, 0.2, 44.18], [2.51, 9.48, 44.1], [6.23, 6.15, 44.08], [1.25, 3.73, 43.87], [7.55, 8.87, 43.35], [9.87, 0.46, 43.5], [0.08, 4.52, 43.02], [7.22, 5.37, 43.03], [9.33, 6.61, 42.98], [7.91, 3.17, 43.06], [5.22, 7.18, 43.17], [1.99, 2.73, 42.81], [8.67, 9.76, 42.6], [5.78, 2.99, 42.52], [1.72, 6.82, 42.56], [5.49, 9.18, 42.13], [1.92, 0.57, 42.24], [4.07, 1.16, 41.9], [3.44, 8.59, 41.69], [9.39, 8.64, 41.61], [8.01, 1.07, 41.71], [2.52, 7.37, 41.24], [4.93, 2.36, 41.27], [9.2, 6.05, 40.91], [8.11, 3.63, 40.91], [3.35, 6.12, 40.63], [4.06, 3.56, 40.63], [1.97, 4.08, 40.44], [5.44, 5.59, 40.44], [1.6, 7.89, 40.03], [5.8, 1.79, 40.03], [8.66, 4.84, 39.97], [5.61, 7.69, 39.92], [1.8, 1.99, 39.92], [7.9, 1.62, 39.5], [9.41, 8.06, 39.5], [7.37, 9.44, 39.31], [0.03, 0.24, 39.32], [9.86, 4.29, 39.03], [7.45, 5.38, 39.03], [1.22, 1.12, 38.67], [6.19, 8.55, 38.67], [2.54, 4.2, 38.29], [4.87, 5.48, 38.29], [4.97, 9.41, 38.04], [2.44, 0.26, 38.04], [4.47, 1.62, 37.84], [2.94, 8.06, 37.84], [0.59, 1.97, 37.43], [6.82, 7.71, 37.43], [3.7, 4.84, 37.36], [0.83, 7.95, 37.29], [6.58, 1.72, 37.3], [0.48, 4.07, 36.89], [6.92, 5.6, 36.89], [9.04, 6.11, 36.69], [8.28, 3.57, 36.69], [4.35, 3.67, 36.44], [3.06, 6.0, 36.43], [7.42, 2.35, 36.06], [9.9, 7.32, 36.06], [4.25, 1.09, 35.7], [3.15, 8.59, 35.7], [8.3, 1.17, 35.41], [9.01, 8.51, 35.41], [6.92, 9.04, 35.23], [0.48, 0.64, 35.22], [6.56, 2.94, 34.81], [0.85, 6.74, 34.81], [3.7, 9.79, 34.76], [0.65, 2.74, 34.7], [6.75, 6.94, 34.7], [2.95, 6.58, 34.29], [4.46, 3.11, 34.29], [2.42, 4.49, 34.1], [4.99, 5.19, 34.1], [4.91, 9.25, 33.82], [2.5, 0.43, 33.82], [6.17, 6.08, 33.45], [1.23, 3.6, 33.45], [7.49, 9.15, 33.08], [9.82, 0.53, 33.08], [0.02, 4.46, 32.82], [7.39, 5.22, 32.82], [9.42, 6.57, 32.62], [7.89, 3.11, 32.63], [5.54, 6.92, 32.22], [1.87, 2.76, 32.22], [8.66, 9.79, 32.15], [5.79, 3.0, 32.08], [1.62, 6.68, 32.08], [5.43, 9.03, 31.67], [1.97, 0.65, 31.67], [4.08, 1.15, 31.47], [3.33, 8.53, 31.47], [9.33, 8.61, 31.27], [8.09, 1.06, 31.19], [2.47, 7.31, 30.84], [4.96, 2.36, 30.83], [9.24, 5.94, 30.45], [8.08, 3.56, 30.46], [3.35, 6.07, 30.26], [4.14, 3.62, 30.21], [2.01, 4.01, 30.05], [5.4, 5.69, 29.94], [1.62, 7.83, 29.57], [5.85, 1.66, 29.71], [8.69, 4.74, 29.52], [5.25, 7.83, 29.22], [2.04, 1.9, 29.49], [7.82, 1.56, 29.09], [9.4, 8.11, 29.1], [7.39, 9.32, 29.02], [0.14, 0.3, 28.88], [9.83, 4.05, 28.58], [7.49, 5.26, 28.54], [1.45, 1.02, 28.24], [6.18, 8.63, 28.14], [4.47, 2.65, 27.34], [4.98, 5.27, 27.76], [5.52, 9.88, 27.36], [2.67, 9.89, 27.71], [4.04, 0.86, 26.27], [2.64, 7.57, 27.21], [1.18, 1.92, 26.92], [6.81, 7.61, 27.06], [3.93, 4.14, 27.22], [0.59, 8.26, 27.06], [0.63, 3.97, 26.51], [7.0, 5.63, 26.51], [9.12, 6.04, 26.39], [3.6, 4.47, 25.64], [2.51, 4.47, 27.95], [0.07, 7.3, 25.83], [8.94, 8.23, 24.99], [1.49, 6.72, 25.35]], "relaxed_positions_A": [[4.17, 1.31, 6.63], [0.48, 0.94, 7.37], [1.1, 4.43, 7.54], [1.34, 1.92, 8.31], [1.53, 3.46, 8.76], [3.06, 3.67, 9.19], [0.59, 3.77, 10.04], [4.0, 3.99, 10.47], [3.79, 0.58, 10.91], [3.65, 3.05, 11.73], [3.44, 1.51, 12.18], [1.91, 1.3, 12.63], [4.38, 1.17, 13.44], [0.96, 0.96, 13.89], [1.17, 4.38, 14.34], [1.3, 1.91, 15.16], [1.51, 3.44, 15.61], [3.05, 3.65, 16.06], [0.57, 3.78, 16.87], [3.99, 3.99, 17.32], [3.78, 0.57, 17.77], [3.65, 3.05, 18.58], [3.44, 1.51, 19.03], [1.86, 1.41, 19.3], [4.32, 1.16, 20.31], [1.05, 1.02, 20.63], [0.93, 4.48, 21.46], [1.52, 1.97, 21.85], [1.37, 3.4, 22.58], [2.74, 3.96, 23.22], [0.34, 3.16, 23.81], [3.9, 4.69, 24.07], [3.73, 8.4, 25.5], [4.17, 6.26, 6.63], [0.48, 5.9, 7.37], [1.1, 9.39, 7.54], [1.34, 6.87, 8.31], [1.53, 8.41, 8.76], [3.06, 8.62, 9.19], [0.59, 8.73, 10.04], [4.0, 8.94, 10.47], [3.79, 5.53, 10.91], [3.65, 8.0, 11.73], [3.44, 6.47, 12.18], [1.91, 6.26, 12.63], [4.38, 6.13, 13.44], [0.96, 5.92, 13.89], [1.17, 9.34, 14.34], [1.3, 6.86, 15.16], [1.51, 8.39, 15.61], [3.05, 8.6, 16.06], [0.57, 8.73, 16.87], [3.99, 8.94, 17.32], [3.78, 5.52, 17.77], [3.65, 8.0, 18.58], [3.44, 6.47, 19.03], [1.95, 6.19, 19.61], [4.43, 6.12, 20.29], [0.91, 5.97, 20.85], [1.47, 9.39, 20.94], [1.18, 7.03, 22.04], [1.61, 8.55, 22.32], [3.11, 8.56, 22.89], [0.65, 9.34, 23.35], [4.07, 7.88, 24.01], [4.09, 6.26, 23.8], [9.12, 1.31, 6.63], [5.43, 0.94, 7.37], [6.06, 4.43, 7.54], [6.3, 1.92, 8.31], [6.48, 3.46, 8.76], [8.02, 3.67, 9.19], [5.54, 3.77, 10.04], [8.95, 3.99, 10.47], [8.74, 0.58, 10.91], [8.6, 3.05, 11.73], [8.39, 1.51, 12.18], [6.86, 1.3, 12.63], [9.34, 1.17, 13.44], [5.92, 0.96, 13.89], [6.13, 4.38, 14.34], [6.26, 1.91, 15.16], [6.47, 3.44, 15.61], [8.0, 3.65, 16.06], [5.52, 3.78, 16.87], [8.94, 3.99, 17.32], [8.73, 0.57, 17.77], [8.6, 3.05, 18.58], [8.39, 1.51, 19.03], [6.88, 1.32, 19.58], [9.38, 1.18, 20.3], [5.85, 0.95, 20.77], [6.21, 4.36, 21.26], [6.02, 1.87, 22.09], [6.31, 3.39, 22.56], [7.77, 3.34, 23.24], [5.28, 3.91, 23.7], [8.76, 2.62, 24.31], [8.67, 0.99, 24.26], [9.12, 6.26, 6.63], [5.43, 5.9, 7.37], [6.06, 9.39, 7.54], [6.3, 6.87, 8.31], [6.48, 8.41, 8.76], [8.02, 8.62, 9.19], [5.54, 8.73, 10.04], [8.95, 8.94, 10.47], [8.74, 5.53, 10.91], [8.6, 8.0, 11.73], [8.39, 6.47, 12.18], [6.86, 6.26, 12.63], [9.34, 6.13, 13.44], [5.92, 5.92, 13.89], [6.13, 9.34, 14.34], [6.26, 6.86, 15.16], [6.47, 8.39, 15.61], [8.0, 8.6, 16.06], [5.52, 8.73, 16.87], [8.94, 8.94, 17.32], [8.73, 5.52, 17.77], [8.6, 8.0, 18.58], [8.39, 6.47, 19.03], [6.86, 6.17, 19.4], [9.32, 6.17, 20.31], [5.98, 5.87, 20.72], [5.98, 9.3, 21.16], [6.48, 6.85, 21.9], [6.51, 8.39, 22.38], [8.01, 8.9, 22.69], [5.57, 8.47, 23.69], [9.03, 9.37, 23.85], [8.55, 3.19, 25.79], [6.15, 0.93, 46.98], [8.58, 2.26, 47.12], [7.2, 1.95, 46.33], [3.4, 1.43, 45.74], [4.19, 8.57, 45.9], [7.91, 1.04, 45.07], [6.53, 9.05, 45.67], [0.03, 1.17, 45.82], [6.47, 3.16, 45.49], [3.73, 9.91, 45.07], [0.38, 2.99, 44.99], [7.11, 6.83, 45.17], [3.24, 6.74, 44.41], [4.5, 3.04, 44.61], [2.37, 4.69, 44.52], [4.94, 5.31, 44.66], [5.16, 0.2, 44.17], [2.51, 9.48, 44.08], [6.23, 6.15, 44.06], [1.24, 3.73, 43.85], [7.54, 8.88, 43.33], [9.87, 0.47, 43.49], [0.08, 4.52, 43.0], [7.22, 5.38, 43.01], [9.33, 6.62, 42.96], [7.91, 3.18, 43.04], [5.21, 7.19, 43.16], [1.99, 2.73, 42.8], [8.67, 9.76, 42.58], [5.78, 2.99, 42.5], [1.72, 6.82, 42.54], [5.49, 9.19, 42.11], [1.91, 0.57, 42.22], [4.07, 1.17, 41.88], [3.44, 8.6, 41.67], [9.39, 8.64, 41.59], [8.0, 1.07, 41.69], [2.52, 7.37, 41.22], [4.93, 2.37, 41.26], [9.2, 6.05, 40.9], [8.11, 3.64, 40.9], [3.35, 6.13, 40.61], [4.05, 3.56, 40.61], [1.97, 4.09, 40.43], [5.43, 5.6, 40.42], [1.6, 7.9, 40.01], [5.8, 1.79, 40.01], [8.65, 4.84, 39.96], [5.61, 7.69, 39.9], [1.8, 1.99, 39.9], [7.9, 1.63, 39.49], [9.41, 8.06, 39.48], [7.37, 9.45, 39.3], [0.03, 0.24, 39.3], [9.86, 4.3, 39.02], [7.45, 5.39, 39.01], [1.22, 1.13, 38.65], [6.19, 8.56, 38.65], [2.54, 4.2, 38.28], [4.87, 5.49, 38.27], [4.97, 9.42, 38.02], [2.43, 0.27, 38.02], [4.47, 1.62, 37.82], [2.94, 8.06, 37.82], [0.59, 1.97, 37.42], [6.82, 7.72, 37.41], [3.7, 4.84, 37.35], [0.83, 7.96, 37.28], [6.57, 1.73, 37.28], [0.48, 4.08, 36.87], [6.92, 5.61, 36.87], [9.03, 6.11, 36.67], [8.28, 3.58, 36.67], [4.35, 3.68, 36.42], [3.06, 6.01, 36.41], [7.42, 2.36, 36.04], [9.89, 7.33, 36.04], [4.25, 1.1, 35.68], [3.15, 8.59, 35.68], [8.3, 1.17, 35.39], [9.01, 8.51, 35.39], [6.92, 9.04, 35.21], [0.48, 0.64, 35.21], [6.55, 2.94, 34.79], [0.85, 6.74, 34.79], [3.7, 9.8, 34.74], [0.65, 2.74, 34.68], [6.75, 6.94, 34.69], [2.95, 6.58, 34.27], [4.46, 3.11, 34.27], [2.42, 4.49, 34.08], [4.98, 5.2, 34.08], [4.91, 9.25, 33.8], [2.5, 0.43, 33.8], [6.17, 6.08, 33.44], [1.23, 3.6, 33.44], [7.49, 9.16, 33.06], [9.82, 0.53, 33.06], [0.01, 4.46, 32.8], [7.39, 5.22, 32.81], [9.42, 6.57, 32.61], [7.89, 3.11, 32.61], [5.54, 6.92, 32.2], [1.86, 2.76, 32.2], [8.65, 9.8, 32.13], [5.78, 3.0, 32.06], [1.62, 6.68, 32.06], [5.43, 9.03, 31.66], [1.97, 0.65, 31.66], [4.08, 1.16, 31.46], [3.32, 8.53, 31.45], [9.32, 8.61, 31.25], [8.09, 1.06, 31.17], [2.47, 7.31, 30.82], [4.95, 2.36, 30.81], [9.24, 5.95, 30.43], [8.09, 3.56, 30.44], [3.35, 6.08, 30.24], [4.13, 3.63, 30.2], [2.01, 4.02, 30.05], [5.4, 5.7, 29.93], [1.62, 7.83, 29.55], [5.84, 1.67, 29.69], [8.69, 4.74, 29.51], [5.23, 7.82, 29.18], [2.03, 1.91, 29.48], [7.81, 1.56, 29.08], [9.4, 8.12, 29.09], [7.37, 9.32, 29.03], [0.13, 0.31, 28.86], [9.83, 4.05, 28.57], [7.49, 5.25, 28.53], [1.45, 1.03, 28.23], [6.18, 8.64, 28.12], [4.49, 2.67, 27.34], [4.97, 5.3, 27.75], [5.52, 9.88, 27.33], [2.68, 9.89, 27.73], [4.02, 0.88, 26.29], [2.65, 7.57, 27.23], [1.22, 1.92, 26.9], [6.85, 7.63, 27.05], [3.93, 4.16, 27.22], [0.61, 8.26, 27.04], [0.63, 3.98, 26.5], [7.01, 5.65, 26.51], [9.13, 6.04, 26.41], [3.61, 4.47, 25.64], [2.51, 4.47, 27.94], [0.08, 7.29, 25.83], [8.96, 8.21, 24.97], [1.5, 6.68, 25.34]], "largest_force_eV_per_A": 0.061}, "notes_on_the_results": {"warnings": ["Alone, the slab of SiO₂ has states deep in its gap, as a face that isn't fully reconstructed does. Its bare levels, the dipole and the work may therefore be far from a real surface's, and so may the line-up where the crystals hardly bond.", "Bi₄Si₃O₁₂'s bare levels, and so the dipole, are those of its partly filled plane, and may be far from a real surface's. So may the line-up, where the crystals hardly bond.", "The joined cell has rearranged, moving an atom of O in SiO₂ by 2.6 Å and an atom of O in Bi₄Si₃O₁₂ by 2.5 Å, and another search could end elsewhere.", "Alone, the slab of SiO₂ has rearranged, moving an atom of O by 2.8 Å. Its bare levels are that slab's, and the work is measured against it.", "Alone, the slab of Bi₄Si₃O₁₂ has rearranged, moving an atom of O by 2.2 Å. Its bare levels are that slab's, and the work is measured against it.", "The method joins the film to the table's slab again only where under 0.5 J/m² of work is left, so this joined cell is the search's own, and may not be the lowest. A lower one would have a higher work, and could have another line-up and dipole.", "The comparison with measurements had each search's own bare slabs and joined cell, so it doesn't test a work that is found this way.", "The comparison with measurements had no search of the whole zone, and took every spin–orbit shift from r²SCAN, so it doesn't test how the edges of Bi₄Si₃O₁₂ are found here."]}, "run_times": ["structure search with the learned potential PET-MAD and D3 (284 atoms): 3,387 s on 16 vCPUs (AMD EPYC).", "r²SCAN+rVV10 potentials and edges of a bulk crystal in our DFT code, 2 runs (12 to 38 atoms): 4 to 25 s each on 16 vCPUs (AMD EPYC).", "HSE06 band edges of a bulk crystal in our DFT code (12 atoms): 8 s on 16 vCPUs (AMD EPYC).", "HSE06 band edges of a bulk crystal in our DFT code (38 atoms): 42 s on 60 vCPUs (AMD EPYC).", "r²SCAN+rVV10 relaxation of a slab in our DFT code, 5 runs (132 to 284 atoms): 160 to 712 s each on 16 vCPUs (AMD EPYC, Intel Xeon).", "r²SCAN+rVV10 single point of a slab in our DFT code, 5 runs (132 to 284 atoms): 44 to 216 s each on 16 vCPUs (Intel Xeon).", "r²SCAN+rVV10 single point of the table's slab in our DFT code (132 atoms): 48 s on 16 vCPUs (AMD EPYC).", "HSE06 band edges of SiO₂, at listed points and over the zone, in our DFT code (12 atoms): 13 s on 16 vCPUs (AMD EPYC).", "HSE06 band edges of Bi₄Si₃O₁₂, at listed points and over the zone, in our DFT code (38 atoms): 83 s on 16 vCPUs (Intel Xeon).", "HSE06 band edges of Bi₄Si₃O₁₂ over the zone, without and with spin–orbit coupling, each started from r²SCAN, in our DFT code (38 atoms): 3,776 s on 16 vCPUs (Intel Xeon)."]}